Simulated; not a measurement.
{"property": "local vibrational modes of a defect", "host": "bixbyite In₂O₃", "formula": "In2O3", "defect": "Li on a site of In", "symbol": "Li_In", "charge": "0", "space_group_of_the_host": "Ia-3", "series": ["Local modes of an atom on a site of In in bixbyite In₂O₃", "Local modes of Li_In in bixbyite In₂O₃, by charge", "Local modes of Li_In(0) across hosts"], "method": "Every value is calculated by DFT, and not measured, in the plane-wave PAW program VASP 6.6.1, and is in the meta-GGA r²SCAN unless it's under another method's name. The cell has 160 sites, on the lattice of r²SCAN in our DFT code, with one mean-value k-point, a cutoff of 500 eV and the PAW files In_d, Li_sv_GW and O_GW_new. Each run began with a rough one in PBEsol. The form and spin that it starts from were the lowest at this charge in HSE06, in a search of many sites, shapes and spins in our DFT code, in which this charge is stable for some Fermi levels. That leaves out states whose carrier spreads into the host's bands. Such a search misses a lower form in about 4% of cases. r²SCAN relaxed that start, and moved each light atom (Li#2 and O#1) by ±0.02 Å along three axes. The other force constants began as the perfect supercell's in r²SCAN, with guessed springs for new bonds. Those that a local mode needs were then calculated, by further moves along it, until at least 95% of it lay along calculated moves. That analysis is by our own code. To compare methods, r²SCAN, the screened hybrid HSE06 and the GGAs PBEsol and RPBE were each set to relax the defect in a cell of 80 sites with one k-point, and to move it there along the highest of those modes, up to three (only the highest of a degenerate set), allowing for a small change in their shape. All keep that one lattice. Each method's own would change its values. There is no dispersion term, spin–orbit coupling, temperature or zero-point expansion of the lattice.", "lab_check": "For modes of heavier atoms, r²SCAN passed a check against 45 measured lines in semiconductors, with none in an oxide. It found no mode for one. Its harmonic values of the rest were 2.0% off on average and 9% at worst, and its changes between defects in one host were 8% off, with the right sign in 269 of the 270 that were over 3%. HSE06 was about 2% off, and PBEsol and RPBE 3 to 4% too low. Over both H and heavier atoms, 45 isotope shifts were 4.6% off. Most of the measured lines were read in abstracts, reviews and tables, and no mode in a gap of the host's bands was among them.", "known_error": "Most defects' modes in such crystals differ by under 3% between this cell and a smaller one. But among those for which the smaller was given up, as here, they differed by up to 15%, and no cell larger than this one was tried. Harder PAW files at 950 eV changed 115 defects' modes by 0.5% on average and 7% at most. Moving every atom changed three defects' by at most 0.2%. A mode near a band's edge can count as local in one cell and not in another, and one can be missed if it's weakly localised, above all in a gap, or if it lies mostly on a displaced neighbour. Under 1,000 cm⁻¹ HSE06's values, which come from its forces, are now and then rough. ", "definitions": "A local mode here lies outside the perfect crystal's phonon bands (over 1% above their top, or in a gap and 2.5% clear of them), and has at least 30% of its kinetic energy on the light atoms and their neighbours. The defect's other atoms may have modes of their own, which are given apart, and only where they were calculated and lie over 2% above the bands. The point group is that of the atoms within about 3 Å of the defect, to 0.05 Å. Modes that it makes degenerate are given as one, at their mean, since the cell's shape and its k-points can split them, and can lower the point group too. Wavenumbers are harmonic unless they're called anharmonic, and are for each element's commonest isotope. Whether a mode shows in infrared absorption or Raman scattering isn't calculated. A light atom's force constants and own wavenumbers are with every other atom held, along its three principal axes, and aren't lines of a spectrum. Its quartiles are those of the wavenumbers among which its kinetic energy along that axis is shared once all atoms move. Inside the host's bands these are rough, since they rest mostly on the perfect crystal's force constants, and are no sharp lines. A small v is a vacancy.", "notes": ["The perfect host's force constants were calculated with the PAW file In_d_GW in place of In_d.", "A smaller cell, of 80 sites, was tried first and given up. A light atom's bond came out 1.2% off the search's.", "HSE06 has no value for a mode that may mix strongly with others in that method, or that it found unstable."], "structure_in_r²SCAN": {"shape": "One Li lies on a 6-fold site of In, with 6 O at 2.09 to 2.23 Å. Of the host's other atoms, these have drawn together: O–O from 2.96 to 1.51 Å. Of the host's other atoms, these have drawn apart: In–O from 2.23 to 3.03 Å and In–O from 2.23 to 3.02 Å.", "point_group": "C2", "atoms_Å": {"O#1": "0.000 0.000 0.000", "Li#2": "-1.949 -0.504 0.555", "O#3": "0.002 -1.010 1.120", "O#4": "-2.914 0.927 -0.664", "O#5": "-2.914 -1.935 1.779", "O#6": "-2.582 -1.887 -1.071", "O#7": "-2.582 0.880 2.188", "In#8": "1.151 -0.573 -1.939", "In#9": "1.176 2.027 0.286", "O#10": "0.137 0.906 -3.160"}, "largest_force_left_eV/Å": 0.01}, "electrons_in_r²SCAN": {"net_spin_μB": 0, "least_gap_within_one_spin_at_the_k_point_eV": 1.92, "energies_of_other_net_spins_above_it_unrelaxed_with_80_sites_and_one_k_point_eV": {"2 μB": 2.52}}, "top_of_the_host's_phonon_bands_in_r²SCAN": "628 cm⁻¹, from the force constants of a perfect cell of 160 sites. Those lack the long-range field of the longest longitudinal optical waves, which may lie higher, or in a gap. Without that field a gap among the optical bands can also close, and a mode in it then isn't listed.", "local_modes": [{"r²SCAN_wavenumber_cm⁻¹": 809, "degeneracy": 1, "lies": "29% above the host's phonon bands", "motion": "It mainly stretches O#3–O#1.", "shares_of_its_kinetic_energy": {"O#1": 0.5, "O#3": 0.5}, "moves_for_a_longest_of_1": {"O#1": "0.06 0.66 -0.75", "O#3": "0.07 -0.66 0.75"}, "changes_of_bonds_with_those_moves": {"O#1–Li#2": 0.44, "Li#2–O#3": 0.45, "O#1–O#3": 1.99, "O#1–In#8": -0.49, "O#1–In#9": -0.51}, "direction_of_O#1's_move": "5° from a ⟨110⟩ direction", "isotopes_in_r²SCAN": [{"change": "¹⁸O in place of ¹⁶O at O#1", "wavenumber_cm⁻¹": 786, "shift_cm⁻¹": -22.7}, {"change": "¹⁸O in place of ¹⁶O at O#3", "wavenumber_cm⁻¹": 786, "shift_cm⁻¹": -22.7}], "by_method_with_80_sites_and_one_k_point_cm⁻¹": {"r²SCAN": 807, "HSE06": 896, "PBEsol": 804, "RPBE": 776}, "methods'_range_as_%_of_their_mean": 14.6}, {"r²SCAN_wavenumber_cm⁻¹": 282, "degeneracy": 1, "lies": "in the gap between the host's phonon bands, from 259 to 290 cm⁻¹", "shares_of_its_kinetic_energy": {"O#1": 0.15, "O#3": 0.13, "O#10": 0.08, "O#6": 0.02, "O#7": 0.02}, "moves_for_a_longest_of_1": {"O#1": "1.00 -0.05 0.05", "Li#2": "0.31 -0.01 0.00", "O#3": "0.92 0.05 -0.02", "O#4": "-0.05 0.04 -0.13", "O#5": "-0.03 -0.03 0.10", "O#6": "0.25 0.14 0.28", "O#7": "0.24 -0.17 -0.27", "In#8": "-0.10 0.03 -0.01", "In#9": "-0.07 -0.02 -0.04", "O#10": "0.23 0.39 0.54"}, "changes_of_bonds_with_those_moves": {"O#1–Li#2": 0.62, "Li#2–O#3": 0.56, "Li#2–O#4": 0.27, "Li#2–O#5": 0.23, "Li#2–O#6": -0.28, "Li#2–O#7": -0.27, "O#1–O#3": -0.11, "O#1–In#8": -0.52, "O#1–In#9": -0.51}, "isotopes_in_r²SCAN": [{"change": "¹⁸O in place of ¹⁶O at O#1", "no_value": "It then mixes with other modes, or no longer counts as local."}], "note": "In a cell of 80 sites with one k-point it changed its shape, or by over 6%, so its value is less sure, and the methods aren't compared on it."}, {"r²SCAN_wavenumber_cm⁻¹": 272, "degeneracy": 1, "lies": "in the gap between the host's phonon bands, from 259 to 290 cm⁻¹, but so near them that the longest longitudinal optical waves, which the cell lacks, may reach it", "shares_of_its_kinetic_energy": {"O#4": 0.25, "O#5": 0.25, "O#1": 0.07, "O#3": 0.06, "Li#2": 0.05}, "moves_for_a_longest_of_1": {"O#1": "0.49 0.11 -0.09", "Li#2": "0.02 0.51 -0.41", "O#3": "-0.45 0.11 -0.08", "O#4": "0.70 -0.52 0.49", "O#5": "-0.69 -0.52 0.50", "O#6": "-0.01 -0.01 0.06", "O#7": "0.01 -0.01 0.05", "O#10": "-0.02 -0.02 -0.08"}, "changes_of_bonds_with_those_moves": {"O#1–Li#2": 0.26, "Li#2–O#3": -0.25, "Li#2–O#4": -1.52, "Li#2–O#5": 1.54, "O#1–In#8": -0.3, "O#1–In#9": -0.35}, "isotopes_in_r²SCAN": [{"change": "⁶Li in place of ⁷Li at Li#2", "wavenumber_cm⁻¹": 272, "shift_cm⁻¹": 0.7}, {"change": "¹⁸O in place of ¹⁶O at O#1", "wavenumber_cm⁻¹": 269, "shift_cm⁻¹": -2.2}], "by_method_with_80_sites_and_one_k_point_cm⁻¹": {"r²SCAN": 266, "PBEsol": 261, "RPBE": 271}, "methods'_range_as_%_of_their_mean": 3.7}], "light_atoms_in_r²SCAN": [{"atom": "Li#2", "neighbours_Å": {"O#1": 2.088, "O#3": 2.093, "O#4": 2.113, "O#5": 2.116, "O#6": 2.227, "O#7": 2.232}, "principal_axes": [{"axis": "-1.00 -0.01 0.00", "force_constant_eV/Å²": 3.87, "own_wavenumber_cm⁻¹": 387, "quartiles_cm⁻¹": [370, 380, 400]}, {"axis": "-0.01 0.75 -0.67", "force_constant_eV/Å²": 2.89, "own_wavenumber_cm⁻¹": 335, "quartiles_cm⁻¹": [320, 340, 340]}, {"axis": "0.00 0.67 0.75", "force_constant_eV/Å²": 1.48, "own_wavenumber_cm⁻¹": 239, "quartiles_cm⁻¹": [190, 190, 300]}]}, {"atom": "O#1", "neighbours_Å": {"O#3": 1.508, "Li#2": 2.088, "In#8": 2.327, "In#9": 2.361}, "principal_axes": [{"axis": "-0.07 -0.66 0.75", "force_constant_eV/Å²": 20.5, "own_wavenumber_cm⁻¹": 591, "quartiles_cm⁻¹": [190, 610, 810]}, {"axis": "0.05 0.75 0.66", "force_constant_eV/Å²": 6.21, "own_wavenumber_cm⁻¹": 325, "quartiles_cm⁻¹": [250, 330, 380]}, {"axis": "1.00 -0.08 0.02", "force_constant_eV/Å²": 5.37, "own_wavenumber_cm⁻¹": 302, "quartiles_cm⁻¹": [280, 290, 300]}]}], "bonds_by_method_with_80_sites_and_one_k_point_Å": {"mean from Li#2 to O#1, O#3, O#4 and O#5": {"r²SCAN": 2.092, "HSE06": 2.103, "PBEsol": 2.092, "RPBE": 2.073}, "O#1–O#3": {"r²SCAN": 1.51, "HSE06": 1.474, "PBEsol": 1.493, "RPBE": 1.515}}, "host_crystal": {"primitive_cell_Å": ["5.0785 5.0785 5.0785", "5.0785 -5.0785 -5.0785", "-5.0785 5.0785 -5.0785"], "supercell_matrices": {"160 sites": [[-1, 1, 0], [-1, -1, -2], [-1, -2, -1]], "80 sites": [[1, 0, 1], [0, 1, 1], [-1, -1, 0]]}}, "run_times": ["r²SCAN relaxation, force constants and local modes, in VASP, in the small cell (80 atoms): 5,351 s on 16 vCPUs (AMD EPYC).", "r²SCAN relaxation, force constants and local modes, in VASP, in the main cell (160 atoms): 25,109 s on 32 vCPUs (Intel Xeon).", "r²SCAN relaxation and displacements, in VASP, in the small cell (80 atoms): 1,372 s on 16 vCPUs (AMD EPYC).", "HSE06 relaxation and displacements, in VASP, in the small cell (80 atoms): 5,039 s on 32 vCPUs (AMD EPYC).", "PBEsol relaxation and displacements, in VASP, in the small cell (80 atoms): 573 s on 16 vCPUs (AMD EPYC).", "RPBE relaxation and displacements, in VASP, in the small cell (80 atoms): 626 s on 16 vCPUs (Intel Xeon).", "r²SCAN single point at another spin, in VASP, in the small cell (80 atoms): 355 s on 16 vCPUs (Intel Xeon)."]}